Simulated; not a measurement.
{"material": "R-3m PtCoO₂(01-12) on P-4m2 AlInAs₂(100) [zincblende (110)]", "family": "metals on semiconductors and insulators", "design": {"substrate": "AlInAs2", "film": "PtCoO2", "fit": 1}, "method": "One abrupt interface between two stoichiometric slabs in vacuum, at 0 K, with the film strained to the substrate. Indices are on the axes of each space group's standard setting. Each crystal was relaxed beforehand in r²SCAN+rVV10 in VASP. The learned potential PET-MAD ranked its faces and endings, and with D3 chose the arrangement, and but for magnetic metals and some other magnets set the film's thinning and inner displacements and each slab's far face, which DFT holds as they are. r²SCAN+rVV10 in our DFT code (PAW, 480 eV, dipole correction) relaxed up to 6 Å on each side of the interface, and the same atoms of each slab alone, for up to three pairs of endings. The values are those of the pair with the highest work of separation less the cost of its two cuts, which is the potential's less what the bare slabs gain in DFT. Band edges are those of the unstrained bulk crystals in HSE06, plus any spin–orbit shift from r²SCAN in VASP, lined up by the atoms' potentials in each slab's middle, and followed to the interface along any field there.", "check_against_measurements": {"summary": "The barriers were compared with published measurements on 249 pairs, whatever face was measured and with a pair's two barriers related by its measured gap, and were 0.45 eV off for electrons and 0.53 for holes (root mean square), with the largest misses on wide gaps. Their differences between two substrates under one metal beat predicting none, though for electrons only narrowly without the gaps of over 5 eV, but those between two metals on one substrate didn't: they were 0.44 eV off against 0.38, though 70% of those measured at 0.2 eV or more had the right sign. The works were compared with those of 62 pairs, mostly from liquid drops on ceramics or glass and then raised by 28% (the median by which the solid metals' calculated surface energies exceed their liquids' measured surface tensions), and were 0.76 J/m² too high on average, most of all on nitrides, SiC and diamond, and their differences were worse than predicting none (1.04 against 0.54 J/m²). The dipole is unchecked. Where two metals' barriers were calculated to differ by 0.65 eV or more, the measured difference was typically a third of that, so a ranking of metals is the calculation's, and may not hold in real contacts. The 25 electron barriers that were calculated at 0.6 eV or less, with 1.5 eV or more for holes, were 0.5 eV too low on average. About a fifth of the library was added after this comparison: most of its magnets, ordered alloys and semimetals, every crystal of over 24 atoms, and those with Pr, Nd or a noble gas. Eleven electron barriers with those metals, seven of them Cr's, were then 0.77 eV off, or 0.43 without Cr on BN, which was 2.2 eV too low. Three more were stopped unfinished.", "properties": {"electron barrier": {"bar": "missed, with an error in a change of substrate of 0.63 eV, against a bar of 0.40 and 1.31 for predicting no change", "least_change_taken_as_resolved": "0.65 eV"}, "hole barrier": {"bar": "missed, with an error in a change of substrate of 0.80 eV, against a bar of 0.40 and 1.71 for predicting no change", "least_change_taken_as_resolved": "0.8 eV"}}, "failed": {"a barrier's change between two metals on one substrate": "an error of 0.44 eV, against a bar of 0.40 and 0.38 for predicting no change", "work of separation": "an error in a change of 1.04 J/m², against a bar of 0.45 and 0.54 for predicting no change"}}, "warnings": ["Under this face, AlInAs₂'s ordered cell has planes with unlike shares of In and Al, where a random alloy's are alike. So its bare levels and the values belong to this ordering and ending, and needn't be the alloy's.", "AlInAs₂ is a small ordered cell, which stands for a crystal whose mixed atoms are usually disordered. Its gap and band edges may differ from a random one's by a few tenths of an eV.", "Nothing tests how far the two crystals would react in time, or whether this interface could be grown. Other faces, endings or oxygen contents can give very different values."], "caution": "Some of these results are doubtful; see the notes after them.", "substrate": {"formula": "AlInAs2", "space_group": "P-4m2", "lattice_lengths_A": [4.14, 4.14, 5.898], "face": "(100)", "cells_in_the_ending": 1, "outer_planes_before_relaxing": "AlAs, InAs at 2.1 Å", "on_the_relaxed_bare_face": "each element's outermost atom lies at a depth of 0.0 Å for As, 0.8 Å for Al and 2.2 Å for In", "hse06_gap_eV": 1.4, "r2scan_rvv10_gap_without_spin_orbit_coupling_eV": 1.22, "spin_orbit_coupling_included": true, "bare_ionisation_energy_eV": 5.45, "bare_electron_affinity_eV": 4.05}, "film": {"formula": "PtCoO2", "space_group": "R-3m", "lattice_lengths_A": [2.815, 2.815, 17.819], "face": "(01-12)", "cells_in_the_ending": 1, "outer_planes_before_relaxing": "O, PtCo at 0.5 Å, O at 1.1 Å, O at 2.4 Å", "on_the_relaxed_bare_face": "each element's outermost atom lies at a depth of 0.0 Å for O, 0.6 Å for Co and 0.7 Å for Pt", "note": "The lattice lengths are the unstrained crystal's, and the bare levels the strained film's.", "bare_work_function_eV": 5.28}, "fit": "3 cells of PtCoO₂(01-12) on 2 of AlInAs₂(100), with [01-1-1] along [001], in 48.8 Å² and 108 atoms; the film is strained by −2.0% and −4.2% in the plane and +3.0% along its normal", "values": {"electron_barrier_eV": 0.43, "hole_barrier_eV": 0.97, "work_of_separation_J_per_m2": 1.83, "shortest_distance_across_A": 1.87, "interface_dipole_eV": 0.81}, "standard_errors": {}, "definitions": {"electron_barrier_eV": "The substrate's conduction edge less the Fermi level.", "hole_barrier_eV": "The Fermi level less the substrate's valence edge.", "work_of_separation_J_per_m2": "The energy to part the interface into two relaxed slabs, with the film still strained.", "shortest_distance_across_A": "The shortest distance between an atom of the substrate and one of the film.", "interface_dipole_eV": "How far joining raises the film's levels against the substrate's, from where a common vacuum level puts them."}, "search": ["the learned potential PET-MAD, with D3's dispersion, relaxed 32 placings of 2 pairs of endings, and has a work of separation of 1.98 J/m² for this one", "AlInAs₂ ends, before relaxing and in one cell of its face, in AlAs, InAs at 2.1 Å", "PtCoO₂ ends, before relaxing and in one cell of its face, in O, PtCo at 0.5 Å, O at 1.1 Å, O at 2.4 Å", "AlInAs₂'s indices are on its ordered cell's axes, and its (100) is the (110) face of its parent zincblende"], "other_endings": ["in the same DFT with AlInAs₂ ending in InAs, AlAs at 2.1 Å, which ranks 0.39 J/m² behind: electron barrier 0.96 eV, hole barrier 0.44 eV, dipole +0.41 eV and work of separation 1.45 J/m², with a bare ionisation energy of 5.31 eV for AlInAs₂ and Co–As nearest across (its joined cell's furthest atom, of In, moved 0.28 Å)"], "bonding": "shortest distance across 1.87 Å (O–Al, the film's atom first); contacts within 1.17 times their covalent radii and 0.7 Å of both atoms' shortest: O–Al 6.1 per nm² at 1.87–1.88 Å, Pt–Al 6.1 per nm² at 2.48–2.52 Å, Co–As 4.1 per nm² at 2.53–2.54 Å, Pt–As 4.1 per nm² at 2.55 Å", "structure": {"cell_A": [[0.0, 5.898, 0.0], [-8.28, 0.0, 0.0], [0.0, 0.0, 50.4]], "symbols": "In As Al As In As Al As In As Al As In As Al As In As Al As In As Al As In As Al As In As Al As In As Al As In As Al As In As Al As In As Al As O Co Pt O O Co Pt O O Co Pt O O Co Pt O O Co Pt O O Co Pt O O Co Pt O O Co Pt O O Co Pt O O Co Pt O O Co Pt O O Co Pt O O Co Pt O O Co Pt O O Co Pt O", "substrate_atoms": 48, "positions_from_the_learned_potential_A": [[-4.14, 5.46, 8.21], [-2.07, 4.08, 7.56], [-2.07, 2.95, 9.74], [-4.14, 1.6, 9.8], [-4.14, 5.88, 11.9], [-2.07, 4.27, 11.86], [-2.07, 2.95, 13.94], [-4.14, 1.6, 13.94], [-4.14, 0.0, 16.01], [-2.07, 4.3, 16.01], [-2.07, 2.95, 18.08], [-4.14, 1.6, 18.08], [-4.14, 0.0, 20.15], [-2.07, 4.3, 20.15], [-2.07, 2.95, 22.22], [-4.14, 1.6, 22.22], [-4.14, 0.0, 24.29], [-2.07, 4.3, 24.29], [-2.08, 2.93, 26.33], [-4.14, 1.61, 26.37], [-4.07, 0.0, 28.42], [-2.08, 4.21, 28.46], [-2.09, 3.55, 30.81], [-4.47, 1.42, 30.6], [-0.0, 5.46, 8.21], [-6.21, 4.08, 7.56], [-6.21, 2.95, 9.74], [-8.28, 1.6, 9.8], [-8.28, 5.88, 11.9], [-6.21, 4.27, 11.86], [-6.21, 2.95, 13.94], [0.0, 1.6, 13.94], [0.0, 0.0, 16.01], [-6.21, 4.3, 16.01], [-6.21, 2.95, 18.08], [0.0, 1.6, 18.08], [0.0, 0.0, 20.15], [-6.21, 4.3, 20.15], [-6.21, 2.95, 22.22], [0.0, 1.6, 22.22], [0.0, 0.0, 24.29], [-6.21, 4.3, 24.29], [-6.22, 2.94, 26.33], [-0.02, 1.61, 26.37], [-0.08, 5.89, 28.41], [-6.21, 4.39, 28.3], [-6.25, 3.15, 30.36], [-8.02, 1.43, 30.59], [-6.24, 2.74, 42.84], [-4.86, 1.72, 42.23], [-6.25, 4.56, 42.17], [-6.24, 0.56, 41.64], [-4.86, 2.2, 40.43], [-6.24, 1.11, 39.83], [-4.87, 4.06, 39.79], [-4.86, 0.03, 39.21], [-6.24, 1.68, 38.02], [-4.86, 0.59, 37.42], [-6.24, 3.54, 37.42], [-6.24, 5.4, 36.8], [-4.87, 1.16, 35.62], [-6.24, 0.06, 34.98], [-4.85, 3.05, 35.07], [-4.86, 4.87, 34.37], [-6.24, 0.64, 33.18], [-4.85, 5.57, 32.4], [-6.24, 2.57, 32.76], [-6.25, 4.41, 31.74], [-0.72, 2.74, 42.84], [-7.62, 1.72, 42.23], [-0.73, 4.56, 42.17], [-0.72, 0.56, 41.64], [-7.62, 2.2, 40.43], [-0.72, 1.11, 39.83], [-7.63, 4.06, 39.79], [-7.62, 0.03, 39.21], [-0.72, 1.68, 38.02], [-7.62, 0.59, 37.42], [-0.72, 3.54, 37.42], [-0.72, 5.4, 36.81], [-7.62, 1.16, 35.62], [-0.71, 0.07, 35.01], [-7.64, 3.05, 35.07], [-7.62, 4.88, 34.37], [-0.7, 0.65, 33.23], [-7.63, 5.57, 32.4], [-0.71, 2.53, 32.63], [-0.79, 4.44, 31.77], [-3.48, 2.74, 42.84], [-2.1, 1.72, 42.23], [-3.49, 4.56, 42.17], [-3.48, 0.56, 41.64], [-2.1, 2.2, 40.43], [-3.48, 1.11, 39.83], [-2.11, 4.06, 39.79], [-2.1, 0.03, 39.21], [-3.48, 1.68, 38.02], [-2.1, 0.59, 37.42], [-3.48, 3.54, 37.42], [-3.48, 5.4, 36.81], [-2.1, 1.17, 35.61], [-3.5, 0.07, 35.01], [-2.11, 3.04, 35.0], [-2.1, 4.9, 34.4], [-3.51, 0.65, 33.23], [-2.1, 5.53, 32.59], [-3.49, 2.53, 32.62], [-3.41, 4.44, 31.76]], "relaxed_positions_A": [[-4.14, 5.46, 8.21], [-2.07, 4.08, 7.56], [-2.07, 2.95, 9.74], [-4.14, 1.6, 9.8], [-4.14, 5.88, 11.9], [-2.07, 4.27, 11.86], [-2.07, 2.95, 13.94], [-4.14, 1.6, 13.94], [-4.14, 0.0, 16.01], [-2.07, 4.3, 16.01], [-2.07, 2.95, 18.08], [-4.14, 1.6, 18.08], [-4.14, 0.0, 20.15], [-2.07, 4.3, 20.15], [-2.07, 2.95, 22.22], [-4.14, 1.6, 22.22], [-4.14, 0.0, 24.29], [-2.07, 4.3, 24.29], [-2.08, 2.92, 26.35], [-4.13, 1.59, 26.37], [-4.09, -0.01, 28.44], [-2.08, 4.21, 28.47], [-2.09, 3.5, 30.82], [-4.44, 1.45, 30.6], [-0.0, 5.46, 8.21], [-6.21, 4.08, 7.56], [-6.21, 2.95, 9.74], [-8.28, 1.6, 9.8], [-8.28, 5.88, 11.9], [-6.21, 4.27, 11.86], [-6.21, 2.95, 13.94], [0.0, 1.6, 13.94], [0.0, 0.0, 16.01], [-6.21, 4.3, 16.01], [-6.21, 2.95, 18.08], [0.0, 1.6, 18.08], [0.0, 0.0, 20.15], [-6.21, 4.3, 20.15], [-6.21, 2.95, 22.22], [0.0, 1.6, 22.22], [0.0, 0.0, 24.29], [-6.21, 4.3, 24.29], [-6.22, 2.92, 26.33], [-0.02, 1.59, 26.37], [-0.07, 5.89, 28.44], [-6.22, 4.38, 28.27], [-6.24, 3.17, 30.35], [-8.04, 1.46, 30.59], [-6.24, 2.77, 42.89], [-4.86, 1.75, 42.27], [-6.24, 4.59, 42.21], [-6.24, 0.59, 41.69], [-4.86, 2.23, 40.47], [-6.24, 1.15, 39.88], [-4.86, 4.1, 39.83], [-4.86, 0.07, 39.26], [-6.24, 1.71, 38.06], [-4.86, 0.63, 37.46], [-6.24, 3.58, 37.46], [-6.24, 5.44, 36.84], [-4.86, 1.18, 35.66], [-6.24, 0.08, 35.01], [-4.85, 3.07, 35.1], [-4.86, 4.9, 34.4], [-6.24, 0.66, 33.2], [-4.84, 5.61, 32.4], [-6.24, 2.59, 32.76], [-6.24, 4.44, 31.72], [-0.72, 2.77, 42.89], [-7.62, 1.75, 42.27], [-0.72, 4.59, 42.21], [-0.72, 0.59, 41.69], [-7.62, 2.23, 40.47], [-0.72, 1.15, 39.88], [-7.62, 4.1, 39.83], [-7.62, 0.07, 39.26], [-0.72, 1.71, 38.06], [-7.62, 0.63, 37.46], [-0.72, 3.58, 37.46], [-0.72, 5.43, 36.85], [-7.62, 1.18, 35.66], [-0.71, 0.09, 35.04], [-7.63, 3.07, 35.1], [-7.62, 4.9, 34.4], [-0.7, 0.68, 33.27], [-7.64, 5.61, 32.4], [-0.7, 2.56, 32.69], [-0.8, 4.45, 31.79], [-3.48, 2.77, 42.89], [-2.1, 1.75, 42.27], [-3.48, 4.59, 42.21], [-3.48, 0.59, 41.69], [-2.1, 2.23, 40.47], [-3.48, 1.15, 39.88], [-2.1, 4.1, 39.83], [-2.1, 0.07, 39.26], [-3.48, 1.71, 38.06], [-2.1, 0.63, 37.46], [-3.48, 3.58, 37.46], [-3.48, 5.43, 36.85], [-2.1, 1.18, 35.65], [-3.49, 0.09, 35.04], [-2.1, 3.06, 35.04], [-2.1, 4.91, 34.43], [-3.5, 0.68, 33.26], [-2.1, 5.56, 32.59], [-3.5, 2.56, 32.69], [-3.4, 4.45, 31.78]], "largest_force_eV_per_A": 0.04}, "notes_on_the_results": {"known_limit": "Against measurements of liquid metals on crystals with a gap, this method's works of separation did worse than predicting no change. They are those of ideal, clean faces, and can be many times the measured ones, above all on diamond, SiC and nitrides. "}, "run_times": ["structure search with the learned potential PET-MAD and D3 (108 atoms): 133 s on 16 vCPUs (Intel Xeon).", "r²SCAN+rVV10 potentials and edges of a bulk crystal in our DFT code (4 atoms): 4 s on 16 vCPUs (AMD EPYC).", "HSE06 band edges of a bulk crystal in our DFT code (4 atoms): 7 s on 16 vCPUs (AMD EPYC).", "r²SCAN+rVV10 relaxation of a slab in our DFT code, 5 runs (48 to 108 atoms): 59 to 280 s each on 16 vCPUs (AMD EPYC, Intel Xeon).", "r²SCAN+rVV10 single point of a slab in our DFT code, 5 runs (48 to 108 atoms): 81 to 336 s each on 16 vCPUs (AMD EPYC, Intel Xeon)."]}